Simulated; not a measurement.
{"reaction": "SiH4 + HI → SiH3I + H2", "what": "Protolysis in the gas: the I of HI takes the place of H on Si, and that leaves with its H.", "about": "One reaction of two uncharged molecules in the gas. The first is a precursor for atomic layer or chemical vapour deposition, a fragment of one or the product of its earlier exchanges, and the other a co-reactant, etchant, by-product or radical that it may meet. Such reactions run where doses overlap, and are only analogues of those on a surface. The reaction was listed by rule, so the same pair may react faster in another way, and its molecules may never have been made. Each is taken as a monomer, though some, such as BH3 and many of Al's, dimerise. Formulas show which atoms are joined, and no multiple bonds.", "method": {"program": "PySCF 2.15.1, in Gaussian basis sets with density fitting. Elements beyond Kr have scalar-relativistic core potentials, and lighter ones no relativity.", "search": "The learned potential OrbMol-v2 searched each molecule's shapes, conformers and spins. It sought the path from random guesses with the bonds half made, and by drawing the free molecules together, and followed each saddle down on both sides. Isomers of one complex are taken to interconvert freely.", "structures": "The lowest few forms of each molecule and the lowest path's saddles were relaxed in ωB97X-D3(BJ), in def2-TZVP with def2-SVP on C and H. So were that path's intermediates, and the reactants' complex and the deepest one where the potential binds them by over 34 kJ/mol, in one whole spin. That functional also gave the harmonic vibrations (by finite differences), the dipoles, the Mayer bond orders and the Hirshfeld charges, whose free atoms are spherical, spin-restricted Hartree–Fock ones.", "energies": "Single points on those structures in def2-TZVPD, with no counterpoise correction. ωB97M-V is the main method, and each molecule has the spin that is lowest in it. Open shells are unrestricted, and so is a singlet saddle, pair's complex or molecule with a partly filled d shell, where ωB97X-D3(BJ) finds that lower. Those states were tested for stability only in that functional, from which the others start. The d⁰ molecules of Cr, Ru and Os were tested too, unless a doubt says otherwise, but are taken as open shells only where all four functionals prefer that by 8 kJ/mol or more, since exact exchange favours it. Other singlet molecules are restricted and untested. r²SCAN has no exact exchange, and usually puts barriers too low. Spin–orbit coupling is left out, but for the levels of free O, OH and halogen atoms, which are from separate first-order PBE0 runs in our DFT code.", "CCSD(T)": "On restricted Hartree–Fock orbitals with a frozen core, in def2-TZVPP, plus MP2's change on going to def2-QZVPP. It isn't extrapolated to a complete basis. Transition metals' outer s and p shells, and the d shells of Ga to Br and In to I, are correlated in these valence bases with no counterpoise correction, which overbinds their saddles and complexes (by up to 26 kJ/mol, or 39%, in a few tests in MP2).", "thermal_terms": "Ideal gases at 1 bar, of rigid rotors with unscaled harmonic vibrations, each in one conformer. The entropy of modes under about 100 cm⁻¹ is damped by Grimme's formula. All the methods share these terms.", "rates": "Transition-state theory from the free reactants over each saddle, with Eckart's tunnelling. That is in series with their meeting, as hard spheres 5 Å across, and with the products' parting, by detailed balance with such a meeting (or for a single product, with its falling apart at kT/h). They're forward rates, in the limit of high pressure, with any complex in a steady state. An error of 10 kJ/mol changes one eightfold at 300 °C. The shared entropies' error can be tenfold too, and isn't in the spread."}, "known_errors": ["Against measurements on small molecules, ωB97M-V missed three of our five marks. Its reaction enthalpies are off by 7 kJ/mol on average (8%) in 27 cases with no transition metal, which passed, and by 20 (24%) in 14 with one, which missed. Its 16 rates of abstraction are off threefold on average, which passed. Its 12 other rates are off twentyfold, and their changes between like cases by 106%, which missed. The worst are its only two of transition metals: Ti(NMe2)4 with NH3 is ten million times too slow, for no known reason, and Fe(CO)4 with H2, which changes spin, 20,000 times too fast. Its 20 activation energies are off by 7 kJ/mol (42%), which missed. In that order CCSD(T), which lacks that Ti case, is off by 6%, 16%, elevenfold, eightfold and 21%. Four more cases have no calculated rate. Nearly all the rates are of silanes and germanes, and none is of Mo, W, Ru, Rh or Ir, nor of an exchange between centres, a silylation, an addition to an oxo or a transfer of O.", "In 47 random cases with a rate, most of them small, a separate search from other random starts gave one over ten times higher in 1 (2%), by 300,000 times, and over ten times lower in 2.", "DFT refines only the potential's lowest saddle for a stage, unless that fails. "], "molecules": {"SiH4": {"spin": "singlet", "reacting_bonds": ["Si–H 1.48 Å, order 0.96"], "charges_e": ["Si +0.29"], "dipole_D": 0.0, "symmetry_number": 12}, "HI": {"spin": "singlet", "reacting_bonds": ["H–I 1.61 Å, order 0.99"], "dipole_D": 0.51, "symmetry_number": 1}, "SiH3I": {"spin": "singlet", "reacting_bonds": ["Si–I 2.42 Å, order 1.14"], "charges_e": ["Si +0.28"], "dipole_D": 1.18, "symmetry_number": 3}, "H2": {"spin": "singlet", "reacting_bonds": ["H–H 0.76 Å, order 1.00"], "dipole_D": 0.0, "symmetry_number": 2}}, "reaction_enthalpy_at_298_K_kJ_mol": {"ωB97M-V": -60.9, "PW6B95-D3(BJ)": -64.8, "PBE0-D3(BJ)": -65.4, "r²SCAN-D4": -66.9, "CCSD(T)": -61.8, "range": "6.0 kJ/mol, 9% of their mean size", "signs": "agree"}, "of_which_zero_point_kJ_mol": -3.1, "reaction_entropy_at_298_K_J_mol_K": -10.0, "ωB97M-V_reaction_free_energy_at_1_bar_kJ_mol": {"100 °C": -57.2, "200 °C": -56.6, "300 °C": -56.3, "400 °C": -56.0}, "paths": [{"whole_spin": "singlet", "tries": 192, "path": "The lowest found. A lower one may exist.", "stages": [{"saddle_between": "the reactants' complex and the products' complex, by descents in DFT", "imaginary_mode_cm-1": "824i", "enthalpy_over_the_free_reactants_at_298_K_kJ_mol": {"ωB97M-V": 159.8, "PW6B95-D3(BJ)": 148.6, "PBE0-D3(BJ)": 137.4, "r²SCAN-D4": 137.7, "CCSD(T)": 164.7, "range": "27.3 kJ/mol, 18% of their mean size", "signs": "agree"}, "of_which_zero_point_kJ_mol": 7.0, "entropy_at_298_K_J_mol_K": -113.6, "parting": ["Si–H 1.72 Å, order 0.37", "H–I 2.13 Å, order 0.24"], "forming": ["Si–I 2.90 Å, order 0.55", "H–H 0.88 Å, order 0.48"], "other_bonds_between_the_two": ["Si–H 1.80 Å, order 0.25"], "charge_on_the_first_reactants_atoms_e": 0.25, "structure_Å": "Si 0.00 0.00 0.00; H -0.88 -1.15 -0.24; H 0.13 0.48 1.65; H -0.88 1.21 -0.01; H 1.16 0.34 -0.83; I 1.78 -1.97 1.19; H 0.65 -0.23 1.66"}]}], "rates": {"°C": [100, 200, 300, 400], "log10_rate_constant_cm3_per_molecule_and_s": {"ωB97M-V": [-34.5, -29.7, -26.5, -24.2], "PW6B95-D3(BJ)": [-32.9, -28.4, -25.4, -23.3], "PBE0-D3(BJ)": [-31.4, -27.2, -24.4, -22.5], "r²SCAN-D4": [-31.4, -27.2, -24.5, -22.5], "CCSD(T)": [-35.2, -30.2, -26.9, -24.6], "range": [3.8, 3.0, 2.5, 2.1]}, "ωB97M-V_log10_chance_per_collision": [-25.1, -20.4, -17.2, -15.0], "ωB97M-V_limited_at_300_°C_by": "a saddle", "ωB97M-V_tunnelling_factor_at_the_highest_saddle": [1.6, 1.3, 1.2, 1.1]}, "run_times": ["search over shapes, conformers and spins, with the learned potential OrbMol-v2, 4 runs (2 to 5 atoms): 7 to 15 s each on 4 vCPUs (AMD EPYC, Intel Xeon).", "ωB97X-D3(BJ) relaxations and vibrations, and single points in four functionals, in PySCF, 4 runs (2 to 5 atoms): 8 to 50 s each on 4 vCPUs (AMD EPYC).", "search for a reaction's path, with the learned potential OrbMol-v2, 2 runs (7 atoms): 138 to 191 s each on 16 vCPUs (AMD EPYC).", "ωB97X-D3(BJ) saddle search and vibrations, and single points in four functionals, in PySCF (7 atoms): 350 s on 4 vCPUs (AMD EPYC).", "CCSD(T) in a triple-zeta basis, and MP2 in that and a quadruple-zeta one, in PySCF, 5 runs (2 to 7 atoms): 4 to 112 s each on 4 vCPUs (AMD EPYC)."]}